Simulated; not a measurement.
{"material": "P6₃/mmc LiNbO₂(0001) on R-3 La₄Ti₃O₁₂(0001)", "family": "junctions of semiconductors and insulators", "design": {"substrate": "La4Ti3O12", "film": "LiNbO2", "fit": 1}, "method": "One abrupt interface between two stoichiometric slabs in vacuum, at 0 K, with the film strained to the substrate. Indices are on the axes of each space group's standard setting. Each crystal was relaxed beforehand in r²SCAN+rVV10 in VASP. The learned potential PET-MAD ranked its faces and endings, and with D3 chose the arrangement, and but for magnetic metals and some other magnets set the film's thinning and inner displacements and each slab's far face, which DFT holds as they are. r²SCAN+rVV10 in our DFT code (PAW, 480 eV, dipole correction) relaxed up to 6 Å on each side of the interface, and the same atoms of each slab alone, for up to three pairs of endings. The values are those of the pair with the highest work of separation less the cost of its two cuts, which is the potential's less what the bare slabs gain in DFT. Band edges are those of the unstrained bulk crystals in HSE06, plus any spin–orbit shift from r²SCAN in VASP, lined up by the atoms' potentials in each slab's middle, and followed to the interface along any field there.", "check_against_measurements": {"summary": "The valence offsets were compared with published measurements on 103 pairs, whatever face was measured, and the conduction offsets on 40, many of them derived from measured gaps. They were 0.91 and 0.93 eV off (root mean square). Half of the valence offsets were within 0.38 eV, but 19 missed by over 1 eV, and the worst by 3.9 eV. Sorted afterwards, those with a face that is said to be made neutral by a partly filled plane, or with a warning of a field, did no better than predicting no change, and those with a gap of over 6 eV were about 1.2 eV off. The work and the dipole are unchecked. About a fifth of the library was added after this comparison: most of its magnets, ordered alloys and semimetals, every crystal of over 24 atoms, and those with Pr, Nd or a noble gas.", "properties": {"valence offset": {"bar": "missed, with a mean error in a change of 0.92 eV, against a bar of 0.35 and 1.76 for predicting no change", "least_change_taken_as_resolved": "0.95 eV"}, "conduction offset": {"bar": "missed, with a mean error in a change of 0.70 eV, against a bar of 0.35 and 1.42 for predicting no change", "least_change_taken_as_resolved": "0.95 eV"}}}, "known_limit": "Our DFT code often warns that a k-mesh, which is shifted off Γ, lacks the crystal's symmetry. For 107 bulk crystals with that warning, the HSE06 gaps were within 0.1 eV of VASP's. Its effect on the slabs is untested.", "warnings": ["Nothing tests how far the two crystals would react in time, or whether this interface could be grown. Other faces, endings or oxygen contents can give very different values."], "caution": "Some of these results are doubtful; see the notes after them.", "substrate": {"formula": "La4Ti3O12", "space_group": "R-3", "lattice_lengths_A": [5.55, 5.55, 26.082], "face": "(0001)", "cells_in_the_ending": 1, "outer_planes_before_relaxing": "La, O₃ at 0.3 Å, Ti at 1.1 Å, LaO₃ at 2.4 Å", "on_the_relaxed_bare_face": "each element's outermost atom lies at a depth of 0.0 Å for La, 0.0 Å for O and 0.8 Å for Ti", "hse06_gap_eV": 4.5, "r2scan_rvv10_gap_without_spin_orbit_coupling_eV": 3.38, "spin_orbit_coupling_included": true, "bare_ionisation_energy_eV": 6.13, "bare_electron_affinity_eV": 1.64}, "film": {"formula": "LiNbO2", "space_group": "P6_3/mmc", "lattice_lengths_A": [2.896, 2.896, 10.366], "face": "(0001)", "cells_in_the_ending": 2, "outer_planes_before_relaxing": "Li, O₂ at 1.3 Å, Nb₂ at 2.6 Å", "on_the_relaxed_bare_face": "each element's outermost atom lies at a depth of 0.0 Å for Li, 0.9 Å for O and 2.3 Å for Nb", "note": "The lattice lengths are the unstrained crystal's, and the bare levels the strained film's.", "hse06_gap_eV": 2.36, "r2scan_rvv10_gap_without_spin_orbit_coupling_eV": 1.85, "spin_orbit_coupling_included": true, "bare_ionisation_energy_eV": 1.28, "bare_electron_affinity_eV": -1.08}, "fit": "4 cells of LiNbO₂(0001) on 1 of La₄Ti₃O₁₂(0001), with [1-210] along [1-210], in 26.7 Å² and 121 atoms; the film is strained by −4.2% and −4.2% in the plane and +1.6% along its normal", "values": {"valence_offset_eV": 3.69, "conduction_offset_eV": 1.56, "work_of_separation_J_per_m2": 2.32, "shortest_distance_across_A": 1.91, "interface_dipole_eV": -1.16, "alignment": "staggered (type II), with the lower conduction edge in La₄Ti₃O₁₂ and the higher valence edge in LiNbO₂"}, "standard_errors": {"valence_offset_eV": 0.2, "conduction_offset_eV": 0.2, "interface_dipole_eV": 0.2}, "definitions": {"valence_offset_eV": "The film's valence edge less the substrate's.", "conduction_offset_eV": "The film's conduction edge less the substrate's.", "work_of_separation_J_per_m2": "The energy to part the interface into two relaxed slabs, with the film still strained.", "shortest_distance_across_A": "The shortest distance between an atom of the substrate and one of the film.", "interface_dipole_eV": "How far joining raises the film's levels against the substrate's, from where a common vacuum level puts them.", "standard_errors": "Rough allowances for tied endings, a field in a slab, charge in r²SCAN's bands or a semimetal's gap on the k-mesh. They aren't statistical, and leave out the method's own error."}, "search": ["the learned potential PET-MAD, with D3's dispersion, relaxed 32 placings, and has a work of separation of 2.54 J/m² for this one", "La₄Ti₃O₁₂ ends, before relaxing and in one cell of its face, in La, O₃ at 0.3 Å, Ti at 1.1 Å, LaO₃ at 2.4 Å", "LiNbO₂(0001) is made neutral by a partly filled outer plane, and ends, before relaxing and in 2 cells of its face, in Li, O₂ at 1.3 Å, Nb₂ at 2.6 Å"], "other_endings": [], "bonding": "shortest distance across 1.91 Å (Li–O, the film's atom first); contacts within 1.17 times their covalent radii and 0.7 Å of both atoms' shortest: Li–O 22.5 per nm² at 1.91–2.26 Å, Li–Ti 3.7 per nm² at 2.53 Å, O–La 11.2 per nm² at 2.55–2.56 Å", "structure": {"cell_A": [[5.55, 0.0, 0.0], [-2.775, 4.806, 0.0], [0.0, 0.0, 60.48]], "symbols": "La O O O Ti La O O O Ti O O O La Ti O O O La La O O O Ti La O O O Ti O O O La Ti O O O La La O O O Ti La O O O Ti O O O La Ti O O O La Li O O Nb Nb O O Li Li O O Nb Nb O O Li Li O O Nb Nb O O Li Li O O Nb Nb O O Li Li O O Nb Nb O O Li Li O O Nb Nb O O Li Li O O Nb Nb O O Li Li O O Nb Nb O O Li", "substrate_atoms": 57, "positions_from_the_learned_potential_A": [[-0.0, 3.21, 7.31], [3.93, 0.42, 7.34], [1.17, 1.2, 7.34], [3.22, 3.19, 7.34], [2.77, 1.6, 8.12], [5.55, 0.0, 9.25], [1.53, 2.73, 9.46], [-1.19, 2.11, 9.46], [-0.36, 4.77, 9.45], [0.0, 3.2, 10.59], [-1.54, 3.71, 11.65], [1.22, 4.29, 11.64], [0.34, 1.61, 11.65], [2.77, 1.6, 11.75], [2.77, 4.81, 12.93], [4.31, 1.14, 13.75], [1.6, 0.5, 13.75], [2.41, 3.17, 13.75], [0.0, 3.2, 14.05], [2.77, 1.6, 15.75], [-1.54, 3.67, 16.05], [1.17, 4.3, 16.05], [0.37, 1.64, 16.05], [0.0, 0.0, 16.86], [-0.0, 3.2, 18.05], [4.32, 1.08, 18.16], [1.55, 0.52, 18.16], [2.45, 3.2, 18.16], [2.77, 1.6, 19.24], [1.23, 2.12, 20.32], [4.0, 2.68, 20.32], [3.1, 0.0, 20.32], [0.0, 0.0, 20.44], [-0.0, 3.2, 21.62], [-1.24, 4.34, 22.44], [1.6, 3.71, 22.44], [-0.37, 1.57, 22.44], [2.77, 1.6, 22.74], [-2.77, 4.81, 24.44], [1.24, 2.07, 24.74], [3.95, 2.7, 24.74], [3.14, 0.04, 24.74], [0.0, 3.2, 25.56], [2.77, 1.6, 26.69], [-1.24, 4.28, 26.84], [1.52, 3.73, 26.91], [-0.33, 1.6, 26.88], [-2.76, 4.81, 27.93], [4.06, 0.49, 29.08], [1.29, 1.1, 28.95], [3.15, 3.19, 28.99], [0.02, 3.2, 29.1], [2.78, 1.61, 30.21], [1.59, 2.71, 31.17], [4.29, 2.07, 31.24], [2.37, 0.06, 31.2], [5.53, 0.02, 31.69], [-0.04, 1.64, 53.17], [5.52, 0.02, 52.29], [2.77, 0.01, 52.23], [2.77, 3.21, 50.94], [-0.02, 3.22, 50.89], [-0.0, 0.01, 49.57], [2.75, 0.02, 49.54], [-0.01, 1.62, 48.3], [-1.4, 4.02, 48.3], [2.76, 3.22, 47.02], [-0.01, 3.22, 47.02], [5.54, 0.01, 45.66], [2.76, 0.01, 45.66], [2.76, 3.22, 44.31], [-0.01, 3.22, 44.31], [-0.01, 1.61, 43.03], [-1.4, 4.02, 43.03], [5.54, 0.01, 41.75], [2.76, 0.01, 41.75], [2.76, 3.22, 40.4], [-0.01, 3.22, 40.4], [5.54, 0.01, 39.04], [2.76, 0.01, 39.04], [-0.01, 1.61, 37.76], [-1.4, 4.02, 37.76], [2.76, 3.21, 36.51], [-0.01, 3.22, 36.51], [5.53, 0.01, 35.15], [2.76, 0.01, 35.15], [2.77, 3.23, 33.8], [-0.01, 3.21, 33.87], [-0.01, 3.22, 32.09], [1.34, 4.04, 53.17], [1.36, 2.42, 52.29], [-1.39, 2.41, 52.23], [1.38, 0.81, 50.94], [4.14, 0.82, 50.89], [1.38, 2.41, 49.57], [4.14, 2.42, 49.54], [1.38, 4.02, 48.3], [2.76, 1.62, 48.3], [1.37, 0.81, 47.02], [4.15, 0.81, 47.02], [1.38, 2.42, 45.66], [4.15, 2.42, 45.66], [1.38, 0.82, 44.31], [4.15, 0.82, 44.31], [1.37, 4.02, 43.03], [2.76, 1.61, 43.03], [1.37, 2.41, 41.75], [4.15, 2.41, 41.75], [1.37, 0.81, 40.4], [4.15, 0.81, 40.4], [1.37, 2.42, 39.04], [4.15, 2.42, 39.04], [1.37, 4.02, 37.76], [2.76, 1.62, 37.76], [1.37, 0.81, 36.51], [4.15, 0.81, 36.51], [1.37, 2.42, 35.15], [4.15, 2.41, 35.15], [1.36, 0.81, 33.81], [4.16, 0.79, 33.81], [2.77, 1.61, 32.7]], "relaxed_positions_A": [[0.0, 3.21, 7.31], [3.93, 0.42, 7.34], [1.17, 1.2, 7.34], [3.22, 3.19, 7.34], [2.77, 1.6, 8.12], [5.55, 0.0, 9.25], [1.53, 2.73, 9.46], [-1.19, 2.11, 9.46], [-0.36, 4.77, 9.45], [0.0, 3.2, 10.59], [-1.54, 3.71, 11.65], [1.22, 4.29, 11.64], [0.34, 1.61, 11.65], [2.77, 1.6, 11.75], [2.77, 4.81, 12.93], [4.31, 1.14, 13.75], [1.6, 0.5, 13.75], [2.41, 3.17, 13.75], [0.0, 3.2, 14.05], [2.77, 1.6, 15.75], [-1.54, 3.67, 16.05], [1.17, 4.3, 16.05], [0.37, 1.64, 16.05], [0.0, 0.0, 16.86], [0.0, 3.2, 18.05], [4.32, 1.08, 18.16], [1.55, 0.52, 18.16], [2.45, 3.2, 18.16], [2.77, 1.6, 19.24], [1.23, 2.12, 20.32], [4.0, 2.68, 20.32], [3.1, 0.0, 20.32], [0.0, 0.0, 20.44], [0.0, 3.2, 21.62], [-1.24, 4.34, 22.44], [1.6, 3.71, 22.44], [-0.37, 1.57, 22.44], [2.77, 1.6, 22.74], [-2.77, 4.81, 24.44], [1.24, 2.07, 24.74], [3.95, 2.7, 24.74], [3.14, 0.04, 24.74], [0.0, 3.2, 25.56], [2.78, 1.6, 26.73], [-1.23, 4.28, 26.86], [1.55, 3.73, 26.86], [-0.32, 1.6, 26.86], [-2.78, 4.81, 27.95], [3.98, 0.51, 28.98], [1.23, 1.11, 28.98], [3.12, 3.19, 28.98], [-0.0, 3.21, 29.11], [2.77, 1.6, 30.24], [1.62, 2.73, 31.2], [4.32, 2.05, 31.2], [2.38, 0.04, 31.2], [5.55, 0.0, 31.82], [-0.04, 1.63, 53.24], [5.53, 0.02, 52.37], [2.78, 0.0, 52.31], [2.78, 3.21, 51.01], [-0.01, 3.22, 50.96], [0.0, 0.0, 49.64], [2.75, 0.01, 49.62], [-0.0, 1.61, 48.37], [-1.4, 4.02, 48.37], [2.77, 3.21, 47.09], [-0.01, 3.21, 47.09], [5.54, 0.01, 45.74], [2.77, 0.01, 45.74], [2.77, 3.21, 44.38], [-0.01, 3.21, 44.38], [-0.01, 1.61, 43.1], [-1.4, 4.01, 43.1], [5.54, 0.01, 41.82], [2.77, 0.01, 41.82], [2.77, 3.21, 40.47], [-0.01, 3.21, 40.47], [5.54, 0.01, 39.11], [2.77, 0.01, 39.11], [-0.01, 1.61, 37.84], [-1.4, 4.01, 37.84], [2.77, 3.21, 36.56], [-0.01, 3.21, 36.56], [5.54, 0.01, 35.21], [2.76, 0.0, 35.2], [2.77, 3.23, 33.83], [-0.01, 3.21, 33.9], [-0.0, 3.21, 32.1], [1.35, 4.03, 53.24], [1.37, 2.42, 52.37], [-1.38, 2.4, 52.31], [1.39, 0.8, 51.01], [4.15, 0.81, 50.96], [1.39, 2.4, 49.64], [4.14, 2.42, 49.62], [1.39, 4.01, 48.37], [2.76, 1.62, 48.37], [1.38, 0.81, 47.09], [4.15, 0.81, 47.09], [1.38, 2.41, 45.74], [4.16, 2.41, 45.74], [1.38, 0.81, 44.38], [4.16, 0.81, 44.38], [1.38, 4.01, 43.1], [2.77, 1.61, 43.1], [1.38, 2.41, 41.82], [4.15, 2.41, 41.82], [1.38, 0.81, 40.47], [4.15, 0.81, 40.47], [1.38, 2.41, 39.11], [4.15, 2.41, 39.11], [1.38, 4.01, 37.84], [2.77, 1.61, 37.83], [1.38, 0.81, 36.56], [4.15, 0.81, 36.56], [1.37, 2.41, 35.2], [4.16, 2.41, 35.2], [1.36, 0.8, 33.83], [4.17, 0.79, 33.83], [2.77, 1.61, 32.77]], "largest_force_eV_per_A": 0.024}, "notes_on_the_results": {"warnings": ["In the slab of LiNbO₂, the elements' potentials have shifted from the bulk's by amounts that differ by 0.40 eV, and their mean places its edges.", "Alone, the slab of LiNbO₂ has states deep in its gap, as a face that isn't fully reconstructed does. Its bare levels, the dipole and the work may therefore be far from a real surface's, and so may the line-up where the crystals hardly bond.", "In r²SCAN's narrower gaps the two crystals' bands overlap, so charge that passes between them may make the offsets too small.", "The joined cell has rearranged, moving an atom of Li in LiNbO₂ by 1.7 Å, and another search could end elsewhere.", "The crystals have begun to react or mix, and the values include that. These atoms have lost at least half of their shortest bonds to their own crystal, and are bonded to the other: 1 Li of LiNbO₂ (from O to O)."]}, "run_times": ["structure search with the learned potential PET-MAD and D3 (121 atoms): 187 s on 16 vCPUs (AMD EPYC).", "r²SCAN+rVV10 potentials and edges of a bulk crystal in our DFT code, 2 runs (8 to 19 atoms): 8 s each on 16 vCPUs (AMD EPYC).", "HSE06 band edges of a bulk crystal in our DFT code (19 atoms): 15 s on 60 vCPUs (AMD EPYC).", "HSE06 band edges of a bulk crystal in our DFT code (8 atoms): 5 s on 16 vCPUs (AMD EPYC).", "r²SCAN+rVV10 relaxation of a slab in our DFT code, 2 runs (57 to 121 atoms): 42 to 1,167 s each on 16 vCPUs (AMD EPYC, Intel Xeon).", "r²SCAN+rVV10 single point of a slab in our DFT code, 2 runs (57 to 121 atoms): 93 to 163 s each on 16 vCPUs (AMD EPYC, Intel Xeon).", "r²SCAN+rVV10 relaxation of a slab in our DFT code (64 atoms): 253 s on 16 vCPUs (Intel Xeon).", "r²SCAN+rVV10 single point of a slab in our DFT code (64 atoms): 141 s on 16 vCPUs (Intel Xeon)."]}